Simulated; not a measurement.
{"property": "nucleation of a metal on a surface: a small cluster, flat against heaped", "metal": "Zn", "atoms": 6, "substrate": "TiN(111), with a full layer of O in the places of the next N", "series": ["Zn clusters on TiN(111), with a full layer of O in the places of the next N, by the number of atoms", "Clusters of 6 atoms on TiN(111), with a full layer of O in the places of the next N, by the metal", "Clusters of 6 Zn atoms, by the substrate"], "slab": "The slab was cut from the bulk crystal, with 7 atomic layers, of which 4 are Ti. The lowest 3 are held at the bulk's places. A held layer of O covers its back. Its cell has 108 atoms. The full, ordered layer is an idealised ending.", "method": "Plane-wave PAW DFT, with a dipole correction, a 3×3 k-mesh and 0.15 eV of Gaussian smearing, from which the energies are extrapolated to none. r²SCAN+rVV10 (cutoff 570 eV) chose the structures. RPBE (510 eV) and PBEsol (510 eV) relaxed those again wherever they give a value, with no wider search. All are on r²SCAN+rVV10's lattice. In the DFT code each final energy had a search for lower electronic states with collinear spins, which doesn't try every magnetic order. There is no spin–orbit, zero-point or thermal term, and no vibrations were calculated. The free atom is in each method's lowest state, which needn't be the real atom's.", "search": "The learned potentials PET-MAD-S v1.6.0 and PET-OMat-S v1.0.0 (with D3) and a third one relaxed 490 random, grown and altered starts, and any that split or came within 4.3 Å of its periodic image was dropped. r²SCAN+rVV10 at 450 eV on a 2×2 k-mesh shifted off Γ began to relax 22 of their low structures, and went on with 8, of which 4 had the full settings. A potential also chose some of the relaxations' steps, but every structure here ends on DFT's own forces (at most 0.06 eV/Å, or 0.08 in the other relaxed methods).", "definitions": "A cluster is heaped if an atom sits on top of others, or stands over 1.2 Å above one and clearly further from the slab, so an upright one counts. Any other is called flat, and can be tilted, puckered or even three-dimensional. Either may be a saddle. One under which a bond of the slab has parted counts apart, as reacted. Reactions, alloying and defects weren't searched for. But for their difference, the energies are of the lower of flat and heaped, and a positive binding is a gain.", "known_errors": "This method missed our own marks against measurements. In r²SCAN+rVV10, dimers' binding on metals had a median error of 47% (0.09 eV; always guessing the measured median gives 34%), too strong in 6 of 14, with the right sign in 10 of 11 changes over 0.1 eV. Lone atoms' binding, nearly all on metals, had a median error of 26% (0.53 eV; always guessing the measured median gives 15%), too strong in 21 of 26, with the right sign in 48 of 62 changes over 0.1 eV. Whether the flat cluster of six is the lower gave the observed wetting in 50 of 59 pairs, and wrongly said 'wets' in 9 and 'does not wet' in 0, while guessing that metals alone are wetted gets 50. No nitride, silica or passivated face was among these. A search of twice the effort from another seed, on 25 random pairs of this sort, ended over 0.1 eV lower for 8 of 129 structures and as much higher for 1 (by at most 1.2 eV, or 11% of that one's binding against free atoms). It found 6 forms that the first hadn't, and missed 3. With a denser mesh (and a metal one layer thicker) or a wider sheet, the binding per atom of 12 clusters of four against free atoms moved by at most 0.09 eV (2%). Heaped less flat moved by at most 0.11 eV (10% of its mean size), but for one case whose new search missed the lowest heap, by 2.0 eV.", "doubts": ["Some of these results are doubtful; see the notes after them."], "energies_eV": {"heaped less flat, for the whole cluster (positive if flat is lower)": {"r²SCAN+rVV10": -0.07, "RPBE": 0.67, "PBEsol": -0.09}, "binding per atom, against lone adatoms": {"r²SCAN+rVV10": 0.85, "RPBE": 0.27, "PBEsol": 0.81}, "binding of the last atom, against a lone adatom": {"r²SCAN+rVV10": 1.09, "RPBE": 0.3, "PBEsol": 0.98}, "energy per atom over the bulk metal": {"r²SCAN+rVV10": 0.68, "RPBE": 0.46, "PBEsol": 0.71}, "binding per atom, against free atoms": {"r²SCAN+rVV10": 1.01, "RPBE": 0.28, "PBEsol": 0.87}, "binding against two clusters, of 4 and 2 atoms": {"r²SCAN+rVV10": 0.61, "RPBE": 0.49, "PBEsol": 0.57}, "binding against two clusters, of 3 and 3 atoms": {"r²SCAN+rVV10": 0.35, "RPBE": 0.34, "PBEsol": 0.33}}, "agreement_on_the_sign": {"heaped less flat, for the whole cluster (positive if flat is lower)": "the methods disagree", "binding per atom, against lone adatoms": "all 3 methods agree"}, "structures_in_r²SCAN+rVV10": {"surface_cell_ang": [[10.35, 0.0], [-5.17, 8.96]], "flat": {"shape": "planar", "raised_atoms": 0, "distances_between_neighbours_ang": [2.46, 2.46, 2.46, 2.46, 2.46, 2.46], "each_atom's_nearest_in_the_slab_ang": ["O 2.16", "O 2.16", "O 2.16", "O 2.16", "O 2.16", "O 2.16"], "heights_over_the_clean_slab's_highest_atom_but_H_ang": [2.17, 2.17, 2.17, 2.17, 2.17, 2.17], "largest_move_of_a_slab_atom_but_H_ang": 0.07, "bader_charge_e": 1.76, "atoms'_Hirshfeld_moments_muB": [0.0, 0.0, 0.0, 0.0, 0.0, 0.0], "moment_of_the_cell_muB": 0.0, "work_function_eV": 4.62, "binding_within_the_cluster_lifted_off_and_frozen_eV": 0.49, "binding_of_that_frozen_cluster_to_the_slab_eV": 5.49, "distance_to_its_periodic_image_ang": 6.1, "atoms_from_its_middle_ang": ["Zn 2.13 1.23 0.00", "Zn 0.00 -2.46 0.00", "Zn -2.13 -1.23 0.00", "Zn -2.13 1.23 0.00", "Zn 0.00 2.46 0.00", "Zn 2.13 -1.23 0.00"], "nearest_slab_atoms_ang": ["O -2.58 -1.49 -2.09", "O 2.58 1.49 -2.09", "O 2.58 -1.49 -2.09", "O 0.00 -2.98 -2.09", "O 0.00 2.98 -2.09", "O -2.58 1.49 -2.09", "O 0.00 0.00 -2.12"]}, "heaped": {"shape": "three-dimensional", "raised_atoms": 1, "distances_between_neighbours_ang": [2.34, 2.35, 2.4, 2.42, 2.55, 2.61, 2.94, 3.28], "each_atom's_nearest_in_the_slab_ang": ["O 1.90", "O 2.72", "O 2.11", "O 2.03, O 2.07", "O 1.98", "O 2.09, O 2.12, O 2.40"], "heights_over_the_clean_slab's_highest_atom_but_H_ang": [1.89, 2.78, 2.19, 1.51, 1.89, 1.55], "largest_move_of_a_slab_atom_but_H_ang": 0.18, "bader_charge_e": 2.83, "atoms'_Hirshfeld_moments_muB": [0.0, 0.0, 0.0, 0.0, 0.0, 0.0], "moment_of_the_cell_muB": 0.0, "work_function_eV": 3.79, "binding_within_the_cluster_lifted_off_and_frozen_eV": 0.95, "binding_of_that_frozen_cluster_to_the_slab_eV": 5.1, "distance_to_its_periodic_image_ang": 4.5, "atoms_from_its_middle_ang": ["Zn -1.87 0.12 -0.08", "Zn 0.10 1.05 0.81", "Zn 0.20 -1.43 0.22", "Zn 2.06 1.18 -0.46", "Zn 0.40 -3.80 -0.08", "Zn -0.89 2.88 -0.42"], "nearest_slab_atoms_ang": ["O -2.52 -0.22 -1.84", "O 0.08 -4.71 -1.81", "O 2.62 -0.18 -1.86", "O 2.61 2.64 -1.82", "O -0.01 4.14 -1.83", "O 0.06 -1.69 -1.86", "O -2.45 2.75 -1.85", "O 0.06 1.25 -1.90", "O 2.62 -3.23 -1.91", "Ti 3.57 1.25 -2.98", "Ti 0.93 -3.21 -2.98", "Ti -1.70 4.29 -2.95", "Ti 0.90 -0.24 -3.00", "Ti 0.93 2.75 -2.99", "Ti -1.66 1.26 -3.02"]}}, "lone_adatom": {"binding_against_the_free_atom_eV": {"r²SCAN+rVV10": 0.16, "RPBE": 0.01, "PBEsol": 0.06}, "in_r²SCAN+rVV10": {"each_atom's_nearest_in_the_slab_ang": ["O 3.24"], "heights_over_the_clean_slab's_highest_atom_but_H_ang": [2.76], "largest_move_of_a_slab_atom_but_H_ang": 0.01, "bader_charge_e": 0.08, "atoms'_Hirshfeld_moments_muB": [0.0], "moment_of_the_cell_muB": 0.0, "work_function_eV": 5.63}}, "free_atom's_unpaired_electrons": {"r²SCAN+rVV10": 0.0, "RPBE": 0.0, "PBEsol": 0.0}, "bulk_metal_cohesive_energy_eV": {"r²SCAN+rVV10": 1.69, "RPBE": 0.74, "PBEsol": 1.58}, "clean_slab_in_r²SCAN+rVV10": {"work_function_eV": 5.64}, "other_runs": "Those of the lone adatom, the clean slab and the other references are in this pair's record of two atoms, and each smaller cluster's in its own.", "notes_on_the_results": {"doubts": ["With 4, 5 and 6 Zn a learned potential gave a lower structure that came too near its periodic image, such as an endless chain, so a larger cell may hold a lower and longer shape."]}, "run_times": ["relaxations with a learned potential, and not DFT, 5 runs (114 atoms): 1 to 34 s each on one shared H100.", "search for a cluster's structures on the learned potential PET-MAD-S v1.6.0 (114 atoms): 449 s on 8 vCPUs (AMD EPYC).", "search for a cluster's structures on the learned potential PET-OMat-S v1.0.0 (114 atoms): 650 s on 8 vCPUs (AMD EPYC).", "r²SCAN+rVV10 points of a first look at a cluster, in the DFT code, 9 runs (114 atoms): 10 to 11 s each on one H100.", "r²SCAN+rVV10 points of a first look at a cluster (first steps chosen on PET-MAD-S v1.6.0, corrected to them), in the DFT code, 6 runs (114 atoms): 18 to 21 s each on one H100.", "r²SCAN+rVV10 points of a first look at a cluster (first steps chosen on PET-OMat-S v1.0.0, corrected to them), in the DFT code, 7 runs (114 atoms): 15 to 20 s each on one H100.", "r²SCAN+rVV10 points that relax a cluster, in the DFT code (114 atoms): 8 s on one H100.", "r²SCAN+rVV10 points that relax a cluster (first steps chosen on PET-MAD-S v1.6.0, corrected to them), in the DFT code, 2 runs (114 atoms): 23 to 24 s each on one H100.", "r²SCAN+rVV10 points that relax a cluster, with the search for lower states, in the DFT code, 3 runs (114 atoms): 42 to 53 s each on one H100.", "r²SCAN+rVV10 points that relax a cluster, with the search for lower states (first steps chosen on PET-MAD-S v1.6.0, corrected to them), in the DFT code (114 atoms): 50 s on one H100.", "RPBE points that relax a cluster, with the search for lower states, in the DFT code, 2 runs (114 atoms): 28 to 32 s each on one H100.", "PBEsol points that relax a cluster, with the search for lower states, in the DFT code, 2 runs (114 atoms): 26 to 32 s each on one H100.", "r²SCAN+rVV10 single points of a cluster lifted off its slab, with the search for lower states, in the DFT code, 2 runs (6 atoms): 13 to 15 s each on one H100."]}